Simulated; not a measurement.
{"what": "One C atom of 25 eV hits a rearranged form of bare β-Si₃N₄(0001), along the normal, as an ion from a plasma would", "aimed_at": "point 1 of an evenly scattered sequence", "series": "Other records change one of the energy, the projectile, the angle, the aim and the surface.", "method": "Born–Oppenheimer dynamics on r²SCAN forces from plane-wave PAW DFT in VASP, at a cutoff of 400 eV, with the PAW files Si_GW, N_GW_new, H_GW and C_GW_new, the Γ point, Gaussian smearing of 0.08 eV and no dipole correction. Our script moved the atoms by velocity Verlet, with a varying time step. The slab was relaxed in r²SCAN, to forces of 0.02 eV/Å, and starts at rest, with no thermal or zero-point motion. The C arrives as a neutral atom with 25 eV far from the surface, and stands for an ion that has been neutralised on its way in. It starts spin-polarised, and the total spin is free to change. A lower spin is tried as it nears an atom, and is taken once it's the lower state, with the difference going into the projectile's motion. The atoms at the slab's back are on weak springs, with friction and a mass of at least 16 daltons, so that they take up the shock as a deep solid would. Atoms over 4.9 Å to the side of the first contact have a weaker friction, which takes up what would have spread sideways, unless the projectile has touched them or they're off their sites. Spin-polarised states are tried as atoms come loose. They're also tried every 70 steps while a bond is broken. From 11 fs on, up to 32 more trials come every four steps while a recoil of B, C, N, O, S, Se, Mo or W that has been torn from its bonds has no moment, or has come back with a high spin (when a lower one is tried), and up to 20 of them every ten steps while a bond is broken and there's no spin. A torn recoil counts as loose. If a trial's state is lower, and the atom or group that gains the moment is loose, that gets the difference back as motion, having been pulled back by too high a state. Otherwise the difference is lost. Whatever comes clear of the slab is taken out of the cell, and its energy is corrected for the rest of its way by calculating it and the slab apart. The run ends 60 fs after the last atom had 1 eV or was on its way out, or at a limit of time or steps. It goes on for up to 510 fs after the hardest collision while a halogen, or a projectile heavier than He, is driven in and most of the energy is potential, since it may then rebound. If a bond has changed, an atom other than H is over 2 Å from its place, or the slab has gained or lost an atom, it's then relaxed with its back held, which is a sudden quench.", "surface": "The slab was cut from the bulk crystal, with five atomic planes. Its lowest layers are held at the bulk's places, and their cut bonds are capped with H. Its top was annealed with the learned potential PET-MAD-S 1.6, and r²SCAN+rVV10 then chose among several forms. This is the cleaved face, whose threefold Si and twofold N atoms have states in the gap. The crystal's own narrow channels run straight through the slab, to its held back. All that, and any count in its name, describes the surface as it was first made. A further search with nothing added, on learned potentials and then in DFT, found a rearranged form, which is the start here. Its energy against the first, in eV a cell, is -1.51 in r²SCAN+rVV10, -1.93 in RPBE and -1.71 in rev-vdW-DF2. Back bonds broken: 3 Si–N. New ones: 9 Si–N. Pairs of tetrahedra that share an edge, which may be unusually reactive: 9, against 0 at first. A real surface needn't have this form. The cell is Si₄₅N₆₀H₁₈, over 150 Å², and 7.5 Å thick. Here only 60 atoms count as its back, and the rest are free.", "known_errors": "This is one trajectory, and no yield or mean. The first collision changes smoothly with the aim and the energy, but what leaves and what damage stays can change wholly with a shift of a few tenths of an Å, as a real surface's vibrations would bring. The surface is undamaged, where one under a plasma is soon disordered. The electrons stay in their ground state, so an ion's neutralisation energy and any heating of the electrons are left out. Along the part of its path that lies no more than 1 Å outside the slab, Lindhard and Scharff's formula puts the projectile's loss to them at 2.2 eV (9% of its energy), which is only a rough guide for so slow an atom, and ignores the slab's gap, which should lessen it. A real atom needs spin–orbit coupling to change its total spin, and so may well keep it through a collision in which this one loses it. The usual cells' sizes and frictions were tested with the learned potential NEP89 and a ZBL repulsion, on 780 impacts of Ar at 25 to 75 eV on 13 surfaces, against cells of about 800 to 1,500 atoms, which for the amorphous ones were wider but no deeper. The projectile's fate was the same in 97%, and the energy that it kept differed by a mean 0.4% of the impact's. Where either cell lost an atom off its top, both lost as many in about 70%. The counts of broken bonds differed by 28% of their mean. This sort of impact hasn't been checked against measurements.", "depths": "Depths count down from the host's top, which is the highest atom of its own elements in the slab at rest, outside any loose molecule, and are negative above that. Bonds are judged by distance.", "first_atoms_near_the_line_of_flight_in_r²SCAN": [{"atom": "N", "depth_Å": 0.78, "off_the_line_by_Å": 1.78, "bonded_to": "3 Si", "its_shortest_bond_Å": 1.73, "Bader_charge_e": -2.25}, {"atom": "Si", "depth_Å": 1.86, "off_the_line_by_Å": 0.46, "bonded_to": "4 N", "its_shortest_bond_Å": 1.73, "Bader_charge_e": 3.04}, {"atom": "N", "depth_Å": 1.71, "off_the_line_by_Å": 1.51, "bonded_to": "3 Si", "its_shortest_bond_Å": 1.77, "Bader_charge_e": -2.27}, {"atom": "N", "depth_Å": 1.88, "off_the_line_by_Å": 1.54, "bonded_to": "3 Si", "its_shortest_bond_Å": 1.77, "Bader_charge_e": -2.28}], "outcome_in_r²SCAN": "The C stays, and once relaxed lies 1.2 Å above the host's top, bonded to 1 Si and 1 N (1.16 to 1.84 Å). Nothing leaves within 479 fs. Once relaxed, atoms of the slab that have moved by over 1 Å: 3 Si and 1 N (the deepest began 0.9 Å beneath the host's top). The furthest move is 6.48 Å. Bonds between its remaining atoms that are broken: 4 Si–N. New ones: 1 Si–N (1.81 Å).", "the_trajectory_in_r²SCAN": {"fs": 479, "steps": 356, "the_projectile's_greatest_depth_Å": 0.89, "its_closest_approaches_Å": {"N": 1.07, "Si": 1.18}, "falls_to_a_lower_electronic_state": ["0.02 eV at 21 fs", "0.11 eV at 142 fs, of which 0.10 went back into motion"], "greatest_kinetic_energy_of_one_of_the_slab's_atoms_eV": {"Si": {"in_the_trajectory": 13.4, "from_a_head-on_collision_of_two_free_atoms": 20.98}, "N": {"in_the_trajectory": 7.96, "from_a_head-on_collision_of_two_free_atoms": 24.85}}, "where_the_energy_is_at_the_end_eV": {"the_motion_of_all_that_left": 0.0, "the_motion_of_all_that_stayed": 4.19, "potential_energy": -2.47, "taken_up_by_friction": 23.55, "lost_in_changes_of_electronic_state": 0.04, "lost_by_the_total's_error": -0.32}, "some_steps": {"columns": ["fs", "the projectile's depth, Å", "its kinetic energy, eV", "its nearest atom, Å", "the slab's kinetic energy, eV", "the potential energy, eV"], "rows": [[0.4, -1.76, 25.25, "N 3.10", 0.0, -0.25], [3.6, -1.13, 25.56, "N 2.60", 0.0, -0.58], [6.7, -0.5, 25.83, "N 2.18", 0.02, -0.87], [9.8, 0.13, 24.86, "Si 1.79", 0.09, 0.0], [13.4, 0.77, 8.87, "Si 1.20", 1.87, 14.21], [14.5, 0.86, 3.0, "Si 1.18", 5.62, 16.37], [20.5, 0.68, 6.86, "N 1.78", 10.18, 7.93], [26.3, 0.37, 7.84, "N 1.89", 10.3, 6.7], [74.5, -1.11, 5.78, "N 1.19", 9.92, 4.97], [171.4, -2.43, 1.54, "N 1.29", 8.73, 3.32], [292.5, -0.96, 1.8, "N 1.11", 6.07, 0.32], [450.8, -1.46, 0.51, "N 1.24", 4.08, -2.01]]}}, "the_hardest_collision": {"about": "The step with the greatest force on the projectile, before anything had left. Its potential energy counts from the slab at rest and the projectile far away, and is a single point in each method on r²SCAN's structures.", "fs": 14.5, "depth_Å": 0.86, "nearest_atom": "Si", "distance_Å": 1.18, "r²SCAN_force_eV_per_Å": 79.6, "the_projectile's_kinetic_energy_eV": 3.0, "potential_energy_eV": {"r²SCAN": 16.37, "r²SCAN+rVV10": 16.25, "PBEsol": 15.15, "RPBE": 16.44}, "the_methods'_spread": "1.29 eV, which is 5% of the impact's energy", "potential_energy_in_tests_eV": {"r²SCAN with more k-points": 16.37}}, "afterwards": {"about": "The slab was relaxed in r²SCAN to forces of 0.06 eV/Å, which can leave a few tenths of an eV of strain. The lasting energy is that of this slab over the untouched slab's and the free projectile's. The other methods' are single points on r²SCAN's structures.", "lasting_energy_eV (negative is downhill)": {"r²SCAN": -5.96, "r²SCAN+rVV10": -5.94, "PBEsol": -5.72, "RPBE": -5.74}, "methods_on_its_sign": "they agree", "starting_places_with_no_like_atom_within_1_Å": "3 Si and 1 N", "the_projectile's_place": "9.61 0.38 1.15", "the_furthest_moves_of_over_1_Å": ["N from 3.95 -0.81 0.00 to 9.87 0.57 2.26", "Si from 2.79 0.11 -0.66 to 1.49 0.88 -0.44", "Si from 1.53 2.92 -0.90 to 2.21 3.79 -0.44", "Si from -5.05 -0.88 -0.90 to -4.20 -0.18 -0.47"]}, "starting_structure": {"about": "36 atoms at and beneath the first contact, relaxed in r²SCAN. All places are in Cartesian Å, with x and y from the aim, and z from the host's top. The line of flight crosses x = y = 0 at z = 1.99.", "cell": [[-6.579, 11.395, 0.0], [-13.158, 0.0, 0.0], [0.0, 0.0, 21.5]], "r²SCAN_gap_on_these_k-points_eV": 3.24, "atoms": ["N -2.62 2.99 0.00", "N 3.95 -0.81 0.00", "N 0.45 -3.38 -0.46", "N 0.45 4.22 -0.46", "N 2.87 1.80 -0.53", "N -3.71 -2.00 -0.53", "Si -1.06 3.11 -0.61", "Si 2.79 0.11 -0.66", "N 0.05 1.78 -0.78", "Si 1.53 2.92 -0.90", "N -1.05 -1.08 -1.71", "Si -0.14 0.44 -1.86", "N 1.54 -0.16 -1.88", "Si -2.77 -1.41 -1.93", "Si 3.81 2.39 -1.93", "Si -0.09 -2.56 -1.94", "N -3.85 -0.08 -1.99", "N -1.28 -3.78 -2.19", "N -1.28 3.81 -2.19", "N -0.73 1.16 -3.36", "Si 2.56 -2.91 -3.39", "Si -4.02 0.89 -3.39", "N 0.87 -2.59 -3.40", "N 3.31 1.48 -3.40", "N -3.27 -2.32 -3.40", "N 3.35 -1.38 -3.42", "N -3.23 2.42 -3.42", "Si 2.35 0.03 -3.44", "Si -1.55 2.71 -3.44", "Si -0.40 0.30 -4.86", "N 1.32 0.12 -4.86", "N -1.08 -1.29 -4.86", "Si -0.04 -2.67 -4.86", "Si -2.79 -1.50 -4.86", "N -3.49 0.09 -4.86", "N -0.85 1.14 -6.31"]}, "run_times": ["r²SCAN relaxation in VASP (123 atoms): 603 s on 32 vCPUs (Intel Xeon).", "single points of a free atom or molecule in VASP, in several spin states (r²SCAN) (1 atoms): 41 s on 16 vCPUs (Intel Xeon).", "a leg of a r²SCAN trajectory in VASP, 7 runs (124 atoms): 6,577 to 7,459 s each on 32 vCPUs (AMD EPYC, Intel Xeon).", "single points in VASP (r²SCAN, r²SCAN+rVV10, PBEsol, RPBE), 3 runs (123 to 124 atoms): 173 to 358 s each on 32 vCPUs (AMD EPYC, Intel Xeon).", "single points of a free atom or molecule in VASP, in several spin states (r²SCAN, r²SCAN+rVV10, PBEsol, RPBE) (1 atoms): 68 s on 16 vCPUs (Intel Xeon).", "r²SCAN relaxation in VASP, after an impact (124 atoms): 1,252 s on 32 vCPUs (Intel Xeon).", "r²SCAN single point in VASP, with Bader's charges by critic2 (123 atoms): 191 s on 32 vCPUs (Intel Xeon).", "single point in VASP (r²SCAN), 2 runs (123 to 124 atoms): 275 to 322 s each on 32 vCPUs (AMD EPYC, Intel Xeon)."]}